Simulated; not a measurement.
{"series": "N₂ molecules in amorphous Ga–Zn oxides", "what_changes": "Zn's share of the cations, and the rate of cooling where the members' names differ in it", "about": "These values are gathered from the members' own records, and the series may have further members that aren't given here. A pair of members is compared in the methods that have both. The methods disagree on it if two put it in opposite orders, each by more than any stated margin, and it's otherwise too close to tell if one is within that margin. Signs are counted likewise. A percentage is null where the mean size is within the margin. Agreement between methods doesn't show that they're right.", "quantities": [{"quantity": "the mean over sites of the barrier of the lowest hop found at charge 0 (N₂ moves to another place), in eV", "methods_and_checks": ["Plane-wave PAW DFT in our DFT code, in periodic amorphous cells of about 72 metal atoms that a learned potential quenched and r²SCAN relaxed. r²SCAN found the structures, and the hybrids are single points there. DD-PBE0 has 1/ε∞ of exact exchange, and HISS is a double range-separated hybrid. Each site is an O that was chosen beside its cell's widest void. \"HSE06, relaxed\" is no single point, but has each structure converged again in HSE06. At each charge DFT relaxed starting structures about the site. Where a first round of those gave a form of the wanted sort, with an even number of electrons, a learned potential proposed more. The lowest form of that sort was taken, which needn't be the lowest in the cell. Where hops were searched, it then settled, step by step, into any lower minimum that it reaches with its charge kept, either over less than 0.2 eV or, if that minimum is no hop away, by a way no higher than its lowest hop. The film wasn't annealed about it. Only whole, neutral N₂ was searched. The first starts lay within about 3.5 Å of the chosen O, and were followed wherever they relaxed to. No dispersion correction was added, which would lower a molecule's energy in the film. Its turning and rattling are treated as harmonic vibrations, which is crude in a wide void. A hop moves the defect by over 1.5 Å, or changes which anions are bonded to each other. It keeps its charge all the way, and in r²SCAN has a barrier back of at least 0.15 eV. Ways on which the charge leaves for a band weren't aimed at, and don't count. A hop may only cross the void that it's in, and leaving that can take several times as much, so the lowest doesn't show how mobile it is. It starts beside its cell's widest void, so the barriers to leaving that are probably higher than those between narrower places. A hop's barrier is r²SCAN's highest saddle over the start, with no zero-point energy or correction for images. Where it has several, those within 0.1 eV of that one were tested too, and some lower ones, as where its prefactor is large. Its rate adds the waiting time over any of them that lengthens the wait by a quarter or more in some method. An untested one may still be the slowest. A rate is along that one way, and counts no time in any minimum but the start. A hop's end may fall further. A single hop may be undone, so these aren't the activation energies of diffusion. A hop is a site's lowest of its sort in r²SCAN, even where the defect would sooner ionise. A site has no value where none of that sort was converged, and may have none where its search suggests a lower one, so those that have one needn't be typical. Nor has it one in a method in which the hop is shallow, with a filled level at its start or a counted saddle over the conduction edge or within 0.3 eV of it. Of a site's hops that end with the same sort of bonds among anions, only the lowest counts, and none does where a lower way was left unjoined. Two sites that lead to one form and hop count once. The methods share their sites, so they can agree on a difference that is only the sites' scatter. At 14 sites of seven such defects in two compositions, r²SCAN's search was repeated with about twice the starts and paths. Two, of F and Cl in an O's place, found lower starts and hadn't ended. Of the others' 14 lowest barriers, eight stayed within 0.05 eV, and six fell, by 3 to 23%, so a lower hop is often missed. Converged again in cells four times as large, in r²SCAN at the lower cutoff, 13 barriers moved by 0.06 eV (root mean square; 4% of their mean), and one of them by about 20%. Another, which moves 26 atoms, didn't converge there. At the same structures, 94 r²SCAN barriers, none of them O₂'s, differed in VASP by 0.05 eV (root mean square; 4% of their mean), and the oxide ion's by 9%. Against the RPA at the same structures, 131 barriers of F, Cl, N₂ and the oxide ion differed by 8% in r²SCAN, 4% in HSE06, 5% in DD-PBE0 and 14% in HISS (root mean squares, over their mean of 1.3 eV). These defects' prefactors weren't tested, and nor was the harmonic approximation. We know of no measured barrier or rate that is surely this defect's, so these values are unchecked."], "members": [{"member": "In:Ga:Zn = 0:1:0, cooled at 10 K/ps", "note": "Over 7 of 8 sites, with a standard error of about 0.28.", "r²SCAN": 2.86, "HSE06": 2.92, "DD-PBE0": 2.91, "HISS": 2.98, "HSE06, relaxed": 2.92}, {"member": "In:Ga:Zn = 0:5:1, cooled at 10 K/ps", "note": "Over 7 of 8 sites, with a standard error of about 0.32.", "r²SCAN": 1.78, "HSE06": 1.82, "DD-PBE0": 1.81, "HISS": 1.86, "HSE06, relaxed": 1.82}, {"member": "In:Ga:Zn = 0:2:1, cooled at 10 K/ps", "note": "Over 8 of 8 sites, with a standard error of about 0.19.", "r²SCAN": 1.34, "HSE06": 1.41, "DD-PBE0": 1.41, "HISS": 1.44, "HSE06, relaxed": 1.41}, {"member": "In:Ga:Zn = 0:1:1, cooled at 10 K/ps", "note": "Over 7 of 8 sites, with a standard error of about 0.20.", "r²SCAN": 1.36, "HSE06": 1.4, "DD-PBE0": 1.41, "HISS": 1.46, "HSE06, relaxed": 1.41}, {"member": "In:Ga:Zn = 0:1:2, cooled at 30 K/ps", "note": "Over 6 of 7 sites, with a standard error of about 0.18.", "r²SCAN": 1.49, "HSE06": 1.6, "DD-PBE0": 1.62, "HISS": 1.68, "HSE06, relaxed": 1.6}, {"member": "In:Ga:Zn = 0:1:5, cooled at 30 K/ps", "note": "Over 7 of 7 sites, with a standard error of about 0.20.", "r²SCAN": 1.48, "HSE06": 1.52, "DD-PBE0": 1.54, "HISS": 1.62, "HSE06, relaxed": 1.52}], "agreement": {"margin": 0.46, "all methods": {"on_each_member's_sign": {"agree": 6, "disagree": 0}, "on_each_pair's_order": {"agree": 5, "disagree": 0, "too_close_to_tell": 10}}, "HSE06 against r²SCAN": {"on_each_member's_sign": {"agree": 6, "disagree": 0}, "on_each_pair's_order": {"agree": 5, "disagree": 0, "too_close_to_tell": 10}, "mean_difference": 0.06, "mean_absolute_difference_as_percent_of_the_mean_size": 3.5, "mean_absolute_difference_in_changes_between_members_as_percent_of_their_mean_size": 5.2}, "DD-PBE0 against r²SCAN": {"on_each_member's_sign": {"agree": 6, "disagree": 0}, "on_each_pair's_order": {"agree": 5, "disagree": 0, "too_close_to_tell": 10}, "mean_difference": 0.065, "mean_absolute_difference_as_percent_of_the_mean_size": 3.8, "mean_absolute_difference_in_changes_between_members_as_percent_of_their_mean_size": 6.4}, "HISS against r²SCAN": {"on_each_member's_sign": {"agree": 6, "disagree": 0}, "on_each_pair's_order": {"agree": 5, "disagree": 0, "too_close_to_tell": 10}, "mean_difference": 0.122, "mean_absolute_difference_as_percent_of_the_mean_size": 7.1, "mean_absolute_difference_in_changes_between_members_as_percent_of_their_mean_size": 7.8}, "HSE06, relaxed against r²SCAN": {"on_each_member's_sign": {"agree": 6, "disagree": 0}, "on_each_pair's_order": {"agree": 5, "disagree": 0, "too_close_to_tell": 10}, "mean_difference": 0.0617, "mean_absolute_difference_as_percent_of_the_mean_size": 3.6, "mean_absolute_difference_in_changes_between_members_as_percent_of_their_mean_size": 5.1}}}, {"quantity": "the mean over sites of log10 of the rate per second of the lowest hop found at charge 0 (N₂ moves to another place), at 400 °C", "methods_and_checks": ["Plane-wave PAW DFT in our DFT code, in periodic amorphous cells of about 72 metal atoms that a learned potential quenched and r²SCAN relaxed. r²SCAN found the structures, and the hybrids are single points there. DD-PBE0 has 1/ε∞ of exact exchange, and HISS is a double range-separated hybrid. Each site is an O that was chosen beside its cell's widest void. \"HSE06, relaxed\" is no single point, but has each structure converged again in HSE06. At each charge DFT relaxed starting structures about the site. Where a first round of those gave a form of the wanted sort, with an even number of electrons, a learned potential proposed more. The lowest form of that sort was taken, which needn't be the lowest in the cell. Where hops were searched, it then settled, step by step, into any lower minimum that it reaches with its charge kept, either over less than 0.2 eV or, if that minimum is no hop away, by a way no higher than its lowest hop. The film wasn't annealed about it. Only whole, neutral N₂ was searched. The first starts lay within about 3.5 Å of the chosen O, and were followed wherever they relaxed to. No dispersion correction was added, which would lower a molecule's energy in the film. Its turning and rattling are treated as harmonic vibrations, which is crude in a wide void. A hop moves the defect by over 1.5 Å, or changes which anions are bonded to each other. It keeps its charge all the way, and in r²SCAN has a barrier back of at least 0.15 eV. Ways on which the charge leaves for a band weren't aimed at, and don't count. A hop may only cross the void that it's in, and leaving that can take several times as much, so the lowest doesn't show how mobile it is. It starts beside its cell's widest void, so the barriers to leaving that are probably higher than those between narrower places. A hop's barrier is r²SCAN's highest saddle over the start, with no zero-point energy or correction for images. Where it has several, those within 0.1 eV of that one were tested too, and some lower ones, as where its prefactor is large. Its rate adds the waiting time over any of them that lengthens the wait by a quarter or more in some method. An untested one may still be the slowest. A rate is along that one way, and counts no time in any minimum but the start. A hop's end may fall further. A single hop may be undone, so these aren't the activation energies of diffusion. A hop is a site's lowest of its sort in r²SCAN, even where the defect would sooner ionise. A site has no value where none of that sort was converged, and may have none where its search suggests a lower one, so those that have one needn't be typical. Nor has it one in a method in which the hop is shallow, with a filled level at its start or a counted saddle over the conduction edge or within 0.3 eV of it. Of a site's hops that end with the same sort of bonds among anions, only the lowest counts, and none does where a lower way was left unjoined. Rates are from harmonic transition-state theory with quantum modes and no thermal expansion, times Skodje and Truhlar's tunnelling factor for a parabolic barrier. A prefactor is one saddle's rate divided by exp(−barrier/kT), so it includes the zero-point energy, which the barrier leaves out. Every method's rate has r²SCAN's prefactor, in which any other mode within 15 cm⁻¹ of zero counts as 15. Two sites that lead to one form and hop count once. The methods share their sites, so they can agree on a difference that is only the sites' scatter. At 14 sites of seven such defects in two compositions, r²SCAN's search was repeated with about twice the starts and paths. Two, of F and Cl in an O's place, found lower starts and hadn't ended. Of the others' 14 lowest barriers, eight stayed within 0.05 eV, and six fell, by 3 to 23%, so a lower hop is often missed. Converged again in cells four times as large, in r²SCAN at the lower cutoff, 13 barriers moved by 0.06 eV (root mean square; 4% of their mean), and one of them by about 20%. Another, which moves 26 atoms, didn't converge there. At the same structures, 94 r²SCAN barriers, none of them O₂'s, differed in VASP by 0.05 eV (root mean square; 4% of their mean), and the oxide ion's by 9%. Against the RPA at the same structures, 131 barriers of F, Cl, N₂ and the oxide ion differed by 8% in r²SCAN, 4% in HSE06, 5% in DD-PBE0 and 14% in HISS (root mean squares, over their mean of 1.3 eV). These defects' prefactors weren't tested, and nor was the harmonic approximation. We know of no measured barrier or rate that is surely this defect's, so these values are unchecked."], "members": [{"member": "In:Ga:Zn = 0:1:0, cooled at 10 K/ps", "note": "Over 7 of 8 sites, with a standard error of about 2.38.", "r²SCAN": -9.3, "HSE06": -9.8, "DD-PBE0": -9.7, "HISS": -10.2, "HSE06, relaxed": -9.8}, {"member": "In:Ga:Zn = 0:5:1, cooled at 10 K/ps", "note": "Over 7 of 8 sites, with a standard error of about 2.76.", "r²SCAN": -1.1, "HSE06": -1.4, "DD-PBE0": -1.3, "HISS": -1.7, "HSE06, relaxed": -1.4}, {"member": "In:Ga:Zn = 0:2:1, cooled at 10 K/ps", "note": "Over 8 of 8 sites, with a standard error of about 1.58.", "r²SCAN": 2.1, "HSE06": 1.6, "DD-PBE0": 1.6, "HISS": 1.4, "HSE06, relaxed": 1.6}, {"member": "In:Ga:Zn = 0:1:1, cooled at 10 K/ps", "note": "Over 7 of 8 sites, with a standard error of about 1.49.", "r²SCAN": 1.8, "HSE06": 1.5, "DD-PBE0": 1.4, "HISS": 1.1, "HSE06, relaxed": 1.5}, {"member": "In:Ga:Zn = 0:1:2, cooled at 30 K/ps", "note": "Over 6 of 7 sites, with a standard error of about 1.62.", "r²SCAN": 0.7, "HSE06": -0.1, "DD-PBE0": -0.2, "HISS": -0.7, "HSE06, relaxed": -0.1}, {"member": "In:Ga:Zn = 0:1:5, cooled at 30 K/ps", "note": "Over 7 of 7 sites, with a standard error of about 1.57.", "r²SCAN": 1.9, "HSE06": 1.5, "DD-PBE0": 1.4, "HISS": 0.8, "HSE06, relaxed": 1.5}], "agreement": {"margin": 3.9, "all methods": {"on_each_member's_sign": {"agree": 1, "disagree": 0, "too_close_to_tell": 5}, "on_each_pair's_order": {"agree": 5, "disagree": 0, "too_close_to_tell": 10}}, "HSE06 against r²SCAN": {"on_each_member's_sign": {"agree": 1, "disagree": 0, "too_close_to_tell": 5}, "on_each_pair's_order": {"agree": 5, "disagree": 0, "too_close_to_tell": 10}, "mean_difference": -0.467, "mean_absolute_difference_as_percent_of_the_mean_size": null, "mean_absolute_difference_in_changes_between_members_as_percent_of_their_mean_size": 4.8}, "DD-PBE0 against r²SCAN": {"on_each_member's_sign": {"agree": 1, "disagree": 0, "too_close_to_tell": 5}, "on_each_pair's_order": {"agree": 5, "disagree": 0, "too_close_to_tell": 10}, "mean_difference": -0.483, "mean_absolute_difference_as_percent_of_the_mean_size": null, "mean_absolute_difference_in_changes_between_members_as_percent_of_their_mean_size": 5.8}, "HISS against r²SCAN": {"on_each_member's_sign": {"agree": 1, "disagree": 0, "too_close_to_tell": 5}, "on_each_pair's_order": {"agree": 5, "disagree": 0, "too_close_to_tell": 10}, "mean_difference": -0.9, "mean_absolute_difference_as_percent_of_the_mean_size": null, "mean_absolute_difference_in_changes_between_members_as_percent_of_their_mean_size": 8.0}, "HSE06, relaxed against r²SCAN": {"on_each_member's_sign": {"agree": 1, "disagree": 0, "too_close_to_tell": 5}, "on_each_pair's_order": {"agree": 5, "disagree": 0, "too_close_to_tell": 10}, "mean_difference": -0.467, "mean_absolute_difference_as_percent_of_the_mean_size": null, "mean_absolute_difference_in_changes_between_members_as_percent_of_their_mean_size": 4.8}}}, {"quantity": "the mean over sites of the formation energy at charge 0, in eV", "methods_and_checks": ["Plane-wave PAW DFT in our DFT code, in periodic amorphous cells of about 72 metal atoms that a learned potential quenched and r²SCAN relaxed. r²SCAN found the structures, and the hybrids are single points there. DD-PBE0 has 1/ε∞ of exact exchange, and HISS is a double range-separated hybrid. Each site is an O that was chosen beside its cell's widest void. \"HSE06, relaxed\" is no single point, but has each structure converged again in HSE06. At each charge DFT relaxed starting structures about the site. Where a first round of those gave a form of the wanted sort, with an even number of electrons, a learned potential proposed more. The lowest form of that sort was taken, which needn't be the lowest in the cell. Where hops were searched, it then settled, step by step, into any lower minimum that it reaches with its charge kept, either over less than 0.2 eV or, if that minimum is no hop away, by a way no higher than its lowest hop. The film wasn't annealed about it. Only whole, neutral N₂ was searched. The first starts lay within about 3.5 Å of the chosen O, and were followed wherever they relaxed to. No dispersion correction was added, which would lower a molecule's energy in the film. Its turning and rattling are treated as harmonic vibrations, which is crude in a wide void. A formation energy counts from the free molecule at rest. A site that has no such form, as one that traps nothing, has no value. Two sites that lead to one form count once. The methods share their sites, so they can agree on a difference that is only the sites' scatter. At 30 sites of ten such defects in three compositions, r²SCAN's search was repeated with up to twice the starts and other random shakes. Of their 55 forms, 51 kept their energy within 0.05 eV. The other four differed by 0.3 to 0.5 eV (20 to 35% of r²SCAN's mean gap), two each way, so a search can miss a lower form. In cells four times as large, relaxed again in r²SCAN at the lower cutoff and with no new search, 55 formation energies moved by 0.13 eV, and 39 levels by 0.12 (root mean squares; both about 9% of that gap). Those of charged added O, of two holes and of two trapped electrons moved by up to 0.5. At the same structures, 16 r²SCAN levels differed in VASP by 0.04 eV, and 47 formation energies by 0.08 (root mean squares; 3 and 6% of that gap). No energy or level of this defect in an amorphous film was compared with a measurement, so those and their trends with composition are unchecked."], "members": [{"member": "In:Ga:Zn = 0:1:0, cooled at 10 K/ps", "note": "Over 8 of 8 sites, with a standard error of about 0.21. Hops were searched at 8 sites, which lets a form settle lower.", "r²SCAN": 0.8, "HSE06": 1.13, "DD-PBE0": 1.08, "HISS": 1.0, "HSE06, relaxed": 1.13}, {"member": "In:Ga:Zn = 0:5:1, cooled at 10 K/ps", "note": "Over 8 of 8 sites, with a standard error of about 0.12. Hops were searched at 8 sites, which lets a form settle lower.", "r²SCAN": 1.01, "HSE06": 1.38, "DD-PBE0": 1.32, "HISS": 1.23, "HSE06, relaxed": 1.38}, {"member": "In:Ga:Zn = 0:2:1, cooled at 10 K/ps", "note": "Over 8 of 8 sites, with a standard error of about 0.13. Hops were searched at 8 sites, which lets a form settle lower.", "r²SCAN": 0.52, "HSE06": 0.89, "DD-PBE0": 0.85, "HISS": 0.79, "HSE06, relaxed": 0.89}, {"member": "In:Ga:Zn = 0:1:1, cooled at 10 K/ps", "note": "Over 8 of 8 sites, with a standard error of about 0.11. Hops were searched at 8 sites, which lets a form settle lower.", "r²SCAN": 0.83, "HSE06": 1.22, "DD-PBE0": 1.16, "HISS": 1.08, "HSE06, relaxed": 1.21}, {"member": "In:Ga:Zn = 0:1:2, cooled at 30 K/ps", "note": "Over 7 of 7 sites, with a standard error of about 0.11. Hops were searched at 7 sites, which lets a form settle lower.", "r²SCAN": 0.26, "HSE06": 0.59, "DD-PBE0": 0.55, "HISS": 0.48, "HSE06, relaxed": 0.59}, {"member": "In:Ga:Zn = 0:1:5, cooled at 30 K/ps", "note": "Over 7 of 7 sites, with a standard error of about 0.14. Hops were searched at 7 sites, which lets a form settle lower.", "r²SCAN": 0.68, "HSE06": 1.09, "DD-PBE0": 1.06, "HISS": 0.97, "HSE06, relaxed": 1.09}], "agreement": {"margin": 0.29, "all methods": {"on_each_member's_sign": {"agree": 5, "disagree": 0, "too_close_to_tell": 1}, "on_each_pair's_order": {"agree": 5, "disagree": 0, "too_close_to_tell": 10}}, "HSE06 against r²SCAN": {"on_each_member's_sign": {"agree": 5, "disagree": 0, "too_close_to_tell": 1}, "on_each_pair's_order": {"agree": 6, "disagree": 0, "too_close_to_tell": 9}, "mean_difference": 0.367, "mean_absolute_difference_as_percent_of_the_mean_size": 53.7, "mean_absolute_difference_in_changes_between_members_as_percent_of_their_mean_size": 12.1}, "DD-PBE0 against r²SCAN": {"on_each_member's_sign": {"agree": 5, "disagree": 0, "too_close_to_tell": 1}, "on_each_pair's_order": {"agree": 6, "disagree": 0, "too_close_to_tell": 9}, "mean_difference": 0.32, "mean_absolute_difference_as_percent_of_the_mean_size": 46.8, "mean_absolute_difference_in_changes_between_members_as_percent_of_their_mean_size": 13.3}, "HISS against r²SCAN": {"on_each_member's_sign": {"agree": 5, "disagree": 0, "too_close_to_tell": 1}, "on_each_pair's_order": {"agree": 5, "disagree": 0, "too_close_to_tell": 10}, "mean_difference": 0.242, "mean_absolute_difference_as_percent_of_the_mean_size": 35.4, "mean_absolute_difference_in_changes_between_members_as_percent_of_their_mean_size": 13.1}, "HSE06, relaxed against r²SCAN": {"on_each_member's_sign": {"agree": 5, "disagree": 0, "too_close_to_tell": 1}, "on_each_pair's_order": {"agree": 6, "disagree": 0, "too_close_to_tell": 9}, "mean_difference": 0.365, "mean_absolute_difference_as_percent_of_the_mean_size": 53.4, "mean_absolute_difference_in_changes_between_members_as_percent_of_their_mean_size": 11.5}}}]}